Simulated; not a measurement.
{"material": "I4/mmm WSi₂(101) on R3m MoS₂(0001)", "family": "metals on semiconductors and insulators", "design": {"substrate": "MoS2 R3m", "film": "WSi2", "fit": 1}, "method": "One abrupt interface between two stoichiometric slabs in vacuum, at 0 K, with the film strained to the substrate. Indices are on the axes of each space group's standard setting. Each crystal was relaxed beforehand in r²SCAN+rVV10 in VASP. The learned potential PET-MAD ranked its faces and endings, and with D3 chose the arrangement, and but for magnetic metals and some other magnets set the film's thinning and inner displacements and each slab's far face, which DFT holds as they are. r²SCAN+rVV10 in our DFT code (PAW, 480 eV, dipole correction) relaxed up to 6 Å on each side of the interface, and the same atoms of each slab alone, for up to three pairs of endings. The values are those of the pair with the highest work of separation less the cost of its two cuts, which is the potential's less what the bare slabs gain in DFT. Band edges are those of the unstrained bulk crystals in HSE06, plus any spin–orbit shift from r²SCAN in VASP, lined up by the atoms' potentials in each slab's middle, and followed to the interface along any field there.", "check_against_measurements": {"summary": "The barriers were compared with published measurements on 249 pairs, whatever face was measured and with a pair's two barriers related by its measured gap, and were 0.45 eV off for electrons and 0.53 for holes (root mean square), with the largest misses on wide gaps. Their differences between two substrates under one metal beat predicting none, though for electrons only narrowly without the gaps of over 5 eV, but those between two metals on one substrate didn't: they were 0.44 eV off against 0.38, though 70% of those measured at 0.2 eV or more had the right sign. The works were compared with those of 62 pairs, mostly from liquid drops on ceramics or glass and then raised by 28% (the median by which the solid metals' calculated surface energies exceed their liquids' measured surface tensions), and were 0.76 J/m² too high on average, most of all on nitrides, SiC and diamond, and their differences were worse than predicting none (1.04 against 0.54 J/m²). The dipole is unchecked. Where two metals' barriers were calculated to differ by 0.65 eV or more, the measured difference was typically a third of that, so a ranking of metals is the calculation's, and may not hold in real contacts. The 25 electron barriers that were calculated at 0.6 eV or less, with 1.5 eV or more for holes, were 0.5 eV too low on average. About a fifth of the library was added after this comparison: most of its magnets, ordered alloys and semimetals, every crystal of over 24 atoms, and those with Pr, Nd or a noble gas. Eleven electron barriers with those metals, seven of them Cr's, were then 0.77 eV off, or 0.43 without Cr on BN, which was 2.2 eV too low. Three more were stopped unfinished.", "properties": {"electron barrier": {"bar": "missed, with an error in a change of substrate of 0.63 eV, against a bar of 0.40 and 1.31 for predicting no change", "least_change_taken_as_resolved": "0.65 eV"}, "hole barrier": {"bar": "missed, with an error in a change of substrate of 0.80 eV, against a bar of 0.40 and 1.71 for predicting no change", "least_change_taken_as_resolved": "0.8 eV"}}, "failed": {"a barrier's change between two metals on one substrate": "an error of 0.44 eV, against a bar of 0.40 and 0.38 for predicting no change", "work of separation": "an error in a change of 1.04 J/m², against a bar of 0.45 and 0.54 for predicting no change"}}, "known_limit": "Against measurements of liquid metals on crystals with a gap, this method's works of separation did worse than predicting no change. They are those of ideal, clean faces, and can be many times the measured ones, above all on diamond, SiC and nitrides. Our DFT code often warns that a k-mesh, which is shifted off Γ, lacks the crystal's symmetry. For 107 bulk crystals with that warning, the HSE06 gaps were within 0.1 eV of VASP's. Its effect on the slabs is untested.", "warnings": ["Nothing tests how far the two crystals would react in time, or whether this interface could be grown. Other faces, endings or oxygen contents can give very different values."], "substrate": {"formula": "MoS2", "space_group": "R3m", "lattice_lengths_A": [3.178, 3.178, 18.608], "face": "(0001)", "cells_in_the_ending": 1, "outer_planes_before_relaxing": "S, Mo at 1.6 Å", "on_the_relaxed_bare_face": "each element's outermost atom lies at a depth of 0.0 Å for S and 1.6 Å for Mo", "hse06_gap_eV": 1.41, "r2scan_rvv10_gap_without_spin_orbit_coupling_eV": 1.02, "spin_orbit_coupling_included": true, "bare_ionisation_energy_eV": 5.74, "bare_electron_affinity_eV": 4.33}, "film": {"formula": "WSi2", "space_group": "I4/mmm", "lattice_lengths_A": [3.204, 3.204, 7.795], "face": "(101)", "cells_in_the_ending": 1, "outer_planes_before_relaxing": "Si, W at 1.0 Å, Si at 2.0 Å, Si at 3.0 Å", "on_the_relaxed_bare_face": "each element's outermost atom lies at a depth of 0.0 Å for Si and 1.0 Å for W", "note": "The lattice lengths are the unstrained crystal's, and the bare levels the strained film's.", "bare_work_function_eV": 5.19}, "fit": "4 cells of WSi₂(101) on 6 of MoS₂(0001), with [010] along [1-210], in 52.5 Å² and 120 atoms; the film is strained by −0.8% and −2.0% in the plane and +0.9% along its normal", "values": {"electron_barrier_eV": 0.87, "hole_barrier_eV": 0.55, "work_of_separation_J_per_m2": 0.39, "shortest_distance_across_A": 2.74, "interface_dipole_eV": 0.0}, "standard_errors": {}, "definitions": {"electron_barrier_eV": "The substrate's conduction edge less the Fermi level.", "hole_barrier_eV": "The Fermi level less the substrate's valence edge.", "work_of_separation_J_per_m2": "The energy to part the interface into two relaxed slabs, with the film still strained.", "shortest_distance_across_A": "The shortest distance between an atom of the substrate and one of the film.", "interface_dipole_eV": "How far joining raises the film's levels against the substrate's, from where a common vacuum level puts them."}, "search": ["the learned potential PET-MAD, with D3's dispersion, relaxed 32 placings, and has a work of separation of 0.54 J/m² for this one", "MoS₂ ends, before relaxing and in one cell of its face, in S, Mo at 1.6 Å", "WSi₂ ends, before relaxing and in one cell of its face, in Si, W at 1.0 Å, Si at 2.0 Å, Si at 3.0 Å"], "other_endings": [], "bonding": "shortest distance across 2.74 Å (Si–S, the film's atom first); contacts within 1.17 times their covalent radii and 0.7 Å of both atoms' shortest: none", "structure": {"cell_A": [[3.178, 0.0, 0.0], [0.0, 16.511, 0.0], [0.0, 0.0, 48.0]], "symbols": "S Mo S S Mo S S Mo S S Mo S S Mo S S Mo S S Mo S S Mo S S Mo S S Mo S S Mo S S Mo S S Mo S S Mo S S Mo S S Mo S S Mo S S Mo S S Mo S S Mo S S Mo S S Mo S S Mo S S Mo S Si W Si Si W Si Si W Si Si W Si Si W Si Si W Si Si W Si Si W Si Si W Si Si W Si Si W Si Si W Si Si W Si Si W Si Si W Si Si W Si", "substrate_atoms": 72, "positions_from_the_learned_potential_A": [[1.59, 0.93, 6.6], [1.59, 2.76, 8.16], [1.59, 0.93, 9.71], [3.18, 0.0, 12.75], [3.18, 1.83, 14.3], [0.0, 0.0, 15.86], [-0.0, 1.83, 18.95], [1.59, 0.92, 20.51], [0.0, 1.83, 22.06], [1.59, 0.86, 25.14], [1.59, 2.72, 26.66], [1.59, 0.87, 28.25], [3.18, 3.68, 6.6], [3.18, 5.51, 8.16], [3.18, 3.68, 9.71], [1.59, 2.75, 12.75], [1.59, 4.59, 14.3], [1.59, 2.75, 15.86], [1.59, 4.59, 18.95], [3.18, 3.67, 20.51], [1.59, 4.59, 22.06], [0.01, 3.59, 25.06], [0.01, 5.48, 26.55], [0.0, 3.71, 28.17], [1.59, 6.43, 6.6], [1.59, 8.26, 8.16], [1.59, 6.43, 9.71], [-0.0, 5.5, 12.75], [3.18, 7.34, 14.3], [0.0, 5.5, 15.86], [-0.0, 7.34, 18.95], [1.59, 6.42, 20.51], [0.0, 7.34, 22.06], [1.59, 6.38, 24.97], [1.6, 8.22, 26.54], [1.6, 6.4, 28.1], [3.18, 9.18, 6.6], [3.18, 11.02, 8.16], [3.18, 9.18, 9.71], [1.59, 8.26, 12.75], [1.59, 10.09, 14.3], [1.59, 8.26, 15.86], [1.59, 10.09, 18.95], [3.18, 9.17, 20.51], [1.59, 10.09, 22.06], [0.01, 9.17, 25.0], [0.01, 10.97, 26.61], [0.01, 9.11, 28.12], [1.59, 11.93, 6.6], [1.59, 13.77, 8.16], [1.59, 11.93, 9.71], [-0.0, 11.01, 12.75], [3.18, 12.84, 14.3], [0.0, 11.01, 15.86], [-0.0, 12.84, 18.95], [1.59, 11.92, 20.51], [0.0, 12.84, 22.06], [1.6, 11.93, 25.08], [1.59, 13.74, 26.7], [1.6, 11.86, 28.19], [3.18, 14.69, 6.6], [3.18, 0.01, 8.16], [3.18, 14.69, 9.71], [1.59, 13.76, 12.75], [1.59, 15.59, 14.3], [1.59, 13.76, 15.86], [1.59, 15.59, 18.95], [3.18, 14.68, 20.51], [1.59, 15.59, 22.06], [0.0, 14.64, 25.12], [0.0, 16.44, 26.7], [0.01, 14.63, 28.28], [3.16, 5.42, 41.4], [3.16, 3.04, 40.43], [1.57, 4.8, 39.53], [3.16, 6.56, 38.52], [3.16, 4.2, 37.49], [1.57, 5.96, 36.52], [1.57, 3.6, 35.53], [3.16, 5.37, 34.56], [3.16, 3.02, 33.54], [1.57, 4.77, 32.53], [1.57, 2.41, 31.67], [3.17, 4.12, 30.62], [3.16, 13.67, 41.4], [3.16, 11.3, 40.43], [1.57, 13.05, 39.53], [3.16, 14.82, 38.52], [3.16, 12.45, 37.49], [1.57, 14.22, 36.52], [1.57, 11.87, 35.53], [3.16, 13.64, 34.53], [3.16, 11.27, 33.54], [1.57, 13.03, 32.51], [1.57, 10.64, 31.66], [3.16, 12.34, 30.7], [1.57, 1.29, 41.4], [1.57, 15.42, 40.43], [3.16, 0.67, 39.53], [1.57, 2.43, 38.52], [1.57, 0.07, 37.49], [3.16, 1.83, 36.52], [3.16, 15.99, 35.52], [1.57, 1.24, 34.54], [1.57, 15.39, 33.47], [3.16, 0.65, 32.53], [3.16, 14.78, 31.54], [1.58, 0.05, 30.69], [1.57, 9.55, 41.4], [1.57, 7.17, 40.43], [3.16, 8.92, 39.53], [1.57, 10.69, 38.52], [1.57, 8.32, 37.49], [3.16, 10.09, 36.52], [3.16, 7.73, 35.53], [1.57, 9.5, 34.56], [1.57, 7.13, 33.53], [3.16, 8.89, 32.56], [3.16, 6.52, 31.64], [1.57, 8.27, 30.72]], "relaxed_positions_A": [[1.59, 0.93, 6.6], [1.59, 2.76, 8.16], [1.59, 0.93, 9.71], [3.18, 0.0, 12.75], [3.18, 1.83, 14.3], [0.0, 0.0, 15.86], [0.0, 1.83, 18.95], [1.59, 0.92, 20.51], [0.0, 1.83, 22.06], [1.59, 0.91, 25.05], [1.59, 2.72, 26.64], [1.59, 0.83, 28.15], [3.18, 3.68, 6.6], [3.18, 5.51, 8.16], [3.18, 3.68, 9.71], [1.59, 2.75, 12.75], [1.59, 4.59, 14.3], [1.59, 2.75, 15.86], [1.59, 4.59, 18.95], [3.18, 3.67, 20.51], [1.59, 4.59, 22.06], [0.0, 3.62, 25.08], [0.0, 5.48, 26.59], [0.0, 3.68, 28.19], [1.59, 6.43, 6.6], [1.59, 8.26, 8.16], [1.59, 6.43, 9.71], [0.0, 5.5, 12.75], [3.18, 7.34, 14.3], [0.0, 5.5, 15.86], [0.0, 7.34, 18.95], [1.59, 6.42, 20.51], [0.0, 7.34, 22.06], [1.59, 6.37, 25.02], [1.59, 8.23, 26.55], [1.59, 6.42, 28.13], [3.18, 9.18, 6.6], [3.18, 11.02, 8.16], [3.18, 9.18, 9.71], [1.59, 8.26, 12.75], [1.59, 10.09, 14.3], [1.59, 8.26, 15.86], [1.59, 10.09, 18.95], [3.18, 9.17, 20.51], [1.59, 10.09, 22.06], [0.0, 9.13, 24.98], [0.01, 10.98, 26.51], [0.0, 9.16, 28.09], [1.59, 11.93, 6.6], [1.59, 13.77, 8.16], [1.59, 11.93, 9.71], [0.0, 11.01, 12.75], [3.18, 12.84, 14.3], [0.0, 11.01, 15.86], [0.0, 12.84, 18.95], [1.59, 11.92, 20.51], [0.0, 12.84, 22.06], [1.59, 11.89, 24.96], [1.59, 13.73, 26.51], [1.6, 11.9, 28.06], [3.18, 14.69, 6.6], [3.18, 0.01, 8.16], [3.18, 14.69, 9.71], [1.59, 13.76, 12.75], [1.59, 15.59, 14.3], [1.59, 13.76, 15.86], [1.59, 15.59, 18.95], [3.18, 14.68, 20.51], [1.59, 15.59, 22.06], [0.01, 14.67, 24.97], [0.01, 16.47, 26.57], [0.01, 14.61, 28.08], [3.16, 5.44, 41.72], [3.16, 3.06, 40.75], [1.57, 4.82, 39.85], [3.16, 6.58, 38.85], [3.16, 4.21, 37.81], [1.57, 5.98, 36.84], [1.57, 3.63, 35.83], [3.16, 5.4, 34.86], [3.16, 3.04, 33.84], [1.57, 4.8, 32.8], [1.57, 2.41, 31.95], [3.16, 4.11, 30.9], [3.16, 13.69, 41.72], [3.16, 11.31, 40.75], [1.57, 13.07, 39.85], [3.16, 14.83, 38.85], [3.16, 12.47, 37.81], [1.57, 14.23, 36.84], [1.57, 11.88, 35.83], [3.16, 13.65, 34.85], [3.16, 11.3, 33.83], [1.57, 13.06, 32.81], [1.57, 10.66, 31.94], [3.16, 12.39, 30.97], [1.57, 1.31, 41.72], [1.57, 15.44, 40.75], [3.16, 0.69, 39.85], [1.57, 2.45, 38.85], [1.57, 0.09, 37.81], [3.16, 1.85, 36.84], [3.16, 16.01, 35.83], [1.57, 1.26, 34.86], [1.57, 15.42, 33.82], [3.16, 0.67, 32.82], [3.16, 14.8, 31.9], [1.57, 0.05, 30.94], [1.57, 9.56, 41.72], [1.57, 7.19, 40.75], [3.16, 8.94, 39.85], [1.57, 10.71, 38.85], [1.57, 8.34, 37.81], [3.16, 10.11, 36.84], [3.16, 7.75, 35.83], [1.57, 9.52, 34.86], [1.57, 7.16, 33.82], [3.16, 8.92, 32.82], [3.16, 6.53, 31.92], [1.57, 8.28, 30.96]], "largest_force_eV_per_A": 0.064}, "run_times": ["structure search with the learned potential PET-MAD and D3 (120 atoms): 203 s on 16 vCPUs (AMD EPYC).", "r²SCAN+rVV10 potentials and edges of a bulk crystal in our DFT code (3 atoms): 9 s on 16 vCPUs (AMD EPYC).", "HSE06 band edges of a bulk crystal in our DFT code (3 atoms): 17 s on 16 vCPUs (AMD EPYC).", "r²SCAN+rVV10 relaxation of a slab in our DFT code, 3 runs (48 to 120 atoms): 41 to 553 s each on 16 vCPUs (AMD EPYC).", "r²SCAN+rVV10 single point of a slab in our DFT code, 3 runs (48 to 120 atoms): 38 to 219 s each on 16 vCPUs (AMD EPYC)."]}